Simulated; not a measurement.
{"series": "Adsorption of BuPO3H2 on TiN(111)", "what_changes": "how the surface is ended", "about": "These values are gathered from the members' own records, and the series may have further members that aren't given here. A pair of members is compared in the methods that have both. The methods disagree on it if two put it in opposite orders, each by more than any stated margin, and it's otherwise too close to tell if one is within that margin. Signs are counted likewise. A percentage is null where the mean size is within the margin. Agreement between methods doesn't show that they're right.", "quantities": [{"quantity": "adsorption energy, in eV", "methods_and_checks": ["Plane-wave PAW DFT, with one adsorbate in a periodic slab's cell. A learned potential proposed the poses, r²SCAN+rVV10 relaxed the best, and the other functionals took its lowest structure, which they relaxed again on metals and left as it was elsewhere, so another form may be lower in them. Each value is for the lowest structure found in which the adsorbate stays whole, counted from the clean slab and the free adsorbate, and is negative for binding. A member that reacted in every start, or in effect in its lowest structure, is missing. Reactions weren't searched for and no barrier was calculated, so a member with no remark on a lower product may be only metastable too. Members can also differ in their cell, as each one's coverage shows, and unlike surfaces in their slab's thickness and in how fully they're ended."], "members": [{"member": "TiN(111), with a full layer of NH in the places of the next N", "note": "0.7 per nm²; hydrogen-bonded; its class is unchecked against measurements", "r²SCAN+rVV10": -1.01, "rev-vdW-DF2": -0.83, "vdW-DF2": -0.64}, {"member": "TiN(111), with a full layer of O in the places of the next N", "note": "0.7 per nm²; O bonded to the surface's Ti at 1.91 Å, hydrogen-bonded, with 3 Ti–N bonds of the slab opened; the search also met a lower product of a reaction, at -2.11 eV in r²SCAN+rVV10; its class is unchecked against measurements", "r²SCAN+rVV10": -2.05, "rev-vdW-DF2": -1.86, "vdW-DF2": -2.36}, {"member": "TiN(111), with a full layer of O in the places of the next N, and H on one O in three", "note": "0.6 per nm²; hydrogen-bonded; its class is unchecked against measurements", "r²SCAN+rVV10": -1.63, "rev-vdW-DF2": -1.51, "vdW-DF2": -1.3}], "agreement": {"margin": 0.05, "all methods": {"on_each_member's_sign": {"agree": 3, "disagree": 0}, "on_each_pair's_order": {"agree": 3, "disagree": 0}}, "rev-vdW-DF2 against r²SCAN+rVV10": {"on_each_member's_sign": {"agree": 3, "disagree": 0}, "on_each_pair's_order": {"agree": 3, "disagree": 0}, "mean_difference": 0.163, "mean_absolute_difference_as_percent_of_the_mean_size": 10.4, "mean_absolute_difference_in_changes_between_members_as_percent_of_their_mean_size": 6.7}, "vdW-DF2 against r²SCAN+rVV10": {"on_each_member's_sign": {"agree": 3, "disagree": 0}, "on_each_pair's_order": {"agree": 3, "disagree": 0}, "mean_difference": 0.13, "mean_absolute_difference_as_percent_of_the_mean_size": 21.5, "mean_absolute_difference_in_changes_between_members_as_percent_of_their_mean_size": 65.4}}}]}